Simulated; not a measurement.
{"reaction": "In(iPrCp)3 → In(iPrCp)2 + iPrCp", "what": "Loss of iPrCp from tris(isopropylcyclopentadienyl)indium as a radical, in the gas", "ligands": {"iPrCp": "isopropylcyclopentadienyl"}, "about": "Each species is calculated as one uncharged molecule in vacuum, in its lowest form found, whatever its form in a real solid, liquid or vapour. Molecules are chosen to fill series, and some have never been made.", "series": ["Loss of iPrCp from M(iPrCp)3 as a radical, in the gas", "Loss of X from InX3 as a radical, in the gas"], "method": {"program": "The DFT code, in Gaussian basis sets, with all electrons and scalar relativity (X2C).", "structures": "Shapes, conformers and spins were searched with the learned potential OrbMol-v2. The lowest few of each spin were then relaxed in PBE0-D3(BJ), which also gave the harmonic vibrations. That used x2c-TZVPPall on C and H, and the energies' basis on other atoms."}, "no_result": "No intact minimum of In(iPrCp)2 was found: in PBE0-D3(BJ) it rearranged as it relaxed, with 1 C–In bond broken.", "run_times": ["search over shapes, conformers and spins, with the learned potential OrbMol-v2, 3 runs (19 to 58 atoms): 40 to 1,725 s each on 4 vCPUs (AMD EPYC).", "PBE0-D3(BJ) relaxations and vibrations, in the DFT code (58 atoms): 1,965 s on 32 vCPUs (AMD EPYC).", "single points in four functionals, with PBE0's charges and bond orders, in the DFT code (58 atoms): 562 s on 32 vCPUs (AMD EPYC).", "PBE0-D3(BJ) relaxations and vibrations, in the DFT code (39 atoms): 451 s on 16 vCPUs (AMD EPYC).", "PBE0-D3(BJ) relaxations and vibrations, in the DFT code (19 atoms): 66 s on 8 vCPUs (AMD EPYC).", "single points in four functionals, with PBE0's charges and bond orders, in the DFT code (19 atoms): 61 s on 8 vCPUs (AMD EPYC)."]}